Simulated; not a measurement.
{"subject": "Diffusion of Ir's own atoms along the Σ7 (321)[-111] symmetric tilt boundary of Ir (fcc)", "series": ["Solutes and the host's own atoms diffusing along the Σ7 (321)[-111] symmetric tilt boundary of Ir (fcc), in which the moving element changes", "Diffusion of the host's own atoms along grain boundaries of Ir (fcc), in which the boundary changes", "Diffusion of the host's own atoms along the Σ7 (321)[-111] symmetric tilt boundary of metals, in which the host changes"], "method": "Plane-wave PAW r²SCAN, at a cutoff of 570 eV, with no spin–orbit coupling, zero-point energy, tunnelling or entropy. The periodic cell has 144 sites and one defect, 8.6 Å from its images. Its size is fixed, as are the atoms at its second boundary, 12.6 Å away. The perfect crystal's cell has 108 sites, and meshes that are about as dense. A learned potential proposed the defect's forms and the hops between them, some of several atoms at once, within about 4.5 Å of the boundary. An optimiser of ours then relaxed on r²SCAN's forces the forms that might be lowest, and the forms and saddles of the lowest routes, aiming at 0.03 eV/Å, on 5 k-points and with a Gaussian smearing of 0.25 eV. Those runs had no spin. Each relaxed hop was traced from end to end, in steps that move no atom by more than about 1 Å, so a short one may have no points but its ends and its top. No frequencies were calculated. Each energy is a single point on 29 k-points, with a search for lower electronic states, extrapolated from a smearing of 0.15 eV. There the program solves a few k-points and interpolates to the rest, and the search's trials take a coarser mesh. The other methods are such single points on r²SCAN's deciding structures, on 29 k-points, scaled to their own volume of Ir: PBEsol (330 eV, lengths × 0.9959) and RPBE (330 eV, lengths × 1.011). Lengths, charges and moments are r²SCAN's. A route is a chain of hops that carries the defect on without end, at least partly along the named direction, and its migration barrier is its highest point over that defect's lowest form. An activation energy adds the cost of forming that defect, with the host's atoms taken from or given to the perfect crystal.", "known_errors": "In random cases without a gap, a second search, twice as hard and on another potential, changed the easiest direction's value by 0.03 eV on average (2% of the mean value), and by over 0.1 eV in 4 of 32, and the other direction's by 0.02 eV on average (1% of the mean value), and by over 0.1 eV in 3 of 32. In tests, mostly of metals' grain boundaries, a new search in a cell of about twice the area changed the easiest direction's value by 0.15 eV on average (8% of the mean value), and by over 0.1 eV in 7 of 12, and the other direction's by 0.13 eV on average (6% of the mean value), and by over 0.1 eV in 3 of 11. One ordered boundary or interface at 0 K isn't a real one, which is more disordered and has many routes.", "lab_check": "This sort missed its lab check, of activation energies in metals. Differences between guests in one metal were off by 0.41 eV, or 148% of their measured size. Differences between metals' self-diffusion were off by 0.50 eV, or 54% of their measured size. Most guests' measurements are of the triple product, which includes segregation, and were compared with the route's top over the guest in the perfect crystal. The median of three of our higher-energy boundaries stood for a polycrystal. Each was taken in its easiest direction, though a real polycrystal needs the harder ones too.", "clean_boundary": {"method": "r²SCAN", "crystal": "fcc", "sigma": 7, "disorientation_deg": 38.21, "energy_J_m2": 1.521, "excess_volume_A": 0.28, "work_of_separation_J_m2": 4.77, "roomiest_hole_radius_A": 2.17, "roomiest_hole_radius_in_the_bulk_A": 1.92, "repeat_in_coincidence_cells": 1, "found_by": "A search of 1,725 trials on interatomic potentials, ranked by the learned PET-MAD, varied the grains' slide, the boundary's number of atoms and its repeat, at the crystal's composition. r²SCAN relaxed the lowest candidates, and this is the lowest of those that ended soundly, or the simplest that ties with it."}, "in_the_perfect_crystal": [{"defect": "the Ir vacancy", "searched": {"PET-MAD": {"starts": 5, "forms": 1, "paths": 1}, "r²SCAN": {"forms": 1, "paths": 1}}, "forms": [{"form": "A", "emptiest_Ir_site_before_it_was_emptied": {"neighbours_A": {"Ir": [2.72, 2.72, 2.72, 2.72, 2.72, 2.72, 2.72, 2.72, 2.72, 2.72, 2.72, 2.72]}, "next_atom_beyond_those_A": 3.84, "Voronoi_volume_A3": 14.2}, "nearest_atom_to_that_site_now_A": 2.68, "over_the_lowest_form_eV": {"r²SCAN": 0.0}}], "formation_energy_eV": {"r²SCAN": 1.67, "PBEsol": 1.91, "RPBE": 1.58}, "main_hops": [{"hop": 1, "between_forms": ["A", "A"], "atoms_that_move_A": [["Ir", 2.64]], "Ir_at_the_top": {"neighbours_A": {"Ir": [2.49, 2.49, 2.49, 2.49, 2.9, 2.9, 2.9, 2.91]}, "next_atom_beyond_those_A": 3.6, "Voronoi_volume_A3": 17.7, "Bader_charge_e": 0.09}, "top_over_its_two_ends_eV": {"r²SCAN": [2.66, 2.66]}, "top_over_the_lowest_form_eV": {"r²SCAN": 2.66}}], "lowest_route_in_any_direction": {"hops_in_a_repeat": 1, "repeat_A": 2.72, "highest_hop": 1, "migration_barrier_eV": {"r²SCAN": 2.66, "PBEsol": 2.8, "RPBE": 2.49}}}, {"defect": "the Ir interstitial", "searched": {"PET-MAD": {"starts": 36, "forms": 2, "paths": 62}, "r²SCAN": {"forms": 2, "paths": 1}}, "forms": [{"form": "A", "Ir_atom_farthest_off_a_site": {"neighbours_A": {"Ir": [2.2, 2.39, 2.39, 2.4, 2.4, 2.76, 2.89, 2.91, 2.91, 2.93]}, "next_atom_beyond_those_A": 3.8, "Voronoi_volume_A3": 12.7, "from_the_nearest_Ir_site_A": 1.1, "Bader_charge_e": -0.03}, "host_atoms_well_off_their_sites": 2, "over_the_lowest_form_eV": {"r²SCAN": 0.0}}, {"form": "B", "Ir_atom_farthest_off_a_site": {"neighbours_A": {"Ir": [2.22, 2.22, 2.22, 2.22]}, "next_atom_beyond_those_A": 3.19, "Voronoi_volume_A3": 13.6, "from_the_nearest_Ir_site_A": 1.66, "Bader_charge_e": 0.2}, "host_atoms_well_off_their_sites": 1, "over_the_lowest_form_eV": {"r²SCAN": 1.78}}], "formation_energy_eV": {"r²SCAN": 9.38, "PBEsol": 9.79, "RPBE": 8.62}, "main_hops": [{"hop": 1, "between_forms": ["A", "A"], "atoms_that_move_A": [["Ir", 1.17], ["Ir", 0.82], ["Ir", 0.81]], "Ir_at_the_top": {"neighbours_A": {"Ir": [2.23, 2.32, 2.36, 2.36, 2.41, 2.56]}, "next_atom_beyond_those_A": 2.98, "Voronoi_volume_A3": 12.6, "Bader_charge_e": 0.02}, "top_over_its_two_ends_eV": {"r²SCAN": [0.09, 0.09]}, "top_over_the_lowest_form_eV": {"r²SCAN": 0.09}}], "lowest_route_in_any_direction": {"hops_in_a_repeat": 2, "repeat_A": 3.84, "highest_hop": 1, "migration_barrier_eV": {"r²SCAN": 0.09, "PBEsol": 0.12, "RPBE": 0.1}}}], "at_the_boundary": [{"defect": "the Ir vacancy", "searched": {"PET-MAD": {"starts": 40, "forms": 13, "paths": 115}, "r²SCAN": {"forms": 8, "paths": 4, "further_tops_looked_at": 5}}, "forms": [{"form": "A", "emptiest_Ir_site_before_it_was_emptied": {"height_A": 0.89, "neighbours_A": {"Ir": [2.52, 2.55, 2.64, 2.64, 2.64, 2.72, 2.79, 2.8, 2.93, 2.95]}, "next_atom_beyond_those_A": 3.29, "Voronoi_volume_A3": 15.6}, "nearest_atom_to_that_site_now_A": 2.38, "over_the_lowest_form_eV": {"r²SCAN": 0.0}}, {"form": "B", "emptiest_Ir_site_before_it_was_emptied": {"height_A": 0.54, "neighbours_A": {"Ir": [2.52, 2.55, 2.58, 2.6, 2.63, 2.64, 2.66, 2.68, 2.73]}, "next_atom_beyond_those_A": 3.5, "Voronoi_volume_A3": 14.7}, "nearest_atom_to_that_site_now_A": 2.27, "over_the_lowest_form_eV": {"r²SCAN": 0.0}}, {"form": "C", "emptiest_Ir_site_before_it_was_emptied": {"height_A": 3.47, "neighbours_A": {"Ir": [2.71, 2.71, 2.71, 2.71, 2.72, 2.72, 2.72, 2.72, 2.73, 2.75, 2.77, 2.8]}, "next_atom_beyond_those_A": 3.7, "Voronoi_volume_A3": 14.4}, "nearest_atom_to_that_site_now_A": 2.67, "over_the_lowest_form_eV": {"r²SCAN": 0.03}}, {"form": "D", "emptiest_Ir_site_before_it_was_emptied": {"height_A": 2.47, "neighbours_A": {"Ir": [2.63, 2.64, 2.69, 2.69, 2.7, 2.71, 2.72, 2.72, 2.72, 2.72, 2.73]}, "next_atom_beyond_those_A": 3.58, "Voronoi_volume_A3": 14.7}, "nearest_atom_to_that_site_now_A": 2.54, "over_the_lowest_form_eV": {"r²SCAN": 0.09}}, {"form": "E", "emptiest_Ir_site_before_it_was_emptied": {"height_A": 2.97, "neighbours_A": {"Ir": [2.6, 2.64, 2.7, 2.7, 2.71, 2.72, 2.72, 2.72, 2.73, 2.73, 2.73, 2.75]}, "next_atom_beyond_those_A": 3.83, "Voronoi_volume_A3": 14.0}, "nearest_atom_to_that_site_now_A": 2.48, "over_the_lowest_form_eV": {"r²SCAN": 0.15}}, {"form": "F", "emptiest_Ir_site_before_it_was_emptied": {"height_A": 1.4, "neighbours_A": {"Ir": [2.58, 2.66, 2.66, 2.69, 2.72, 2.72, 2.75, 2.77, 2.77, 2.79, 2.95]}, "next_atom_beyond_those_A": 3.64, "Voronoi_volume_A3": 15.2}, "nearest_atom_to_that_site_now_A": 2.45, "over_the_lowest_form_eV": {"r²SCAN": 0.16}}, {"form": "G", "emptiest_Ir_site_before_it_was_emptied": {"height_A": 1.96, "neighbours_A": {"Ir": [2.66, 2.68, 2.69, 2.7, 2.7, 2.71, 2.72, 2.72, 2.73, 2.77, 2.93]}, "next_atom_beyond_those_A": 3.29, "Voronoi_volume_A3": 15.1}, "nearest_atom_to_that_site_now_A": 2.62, "over_the_lowest_form_eV": {"r²SCAN": 0.3}}], "formation_energy_eV": {"r²SCAN": 1.47, "PBEsol": 1.55, "RPBE": 1.33}, "main_hops": [{"hop": 1, "between_forms": ["B", "A"], "atoms_that_move_A": [["Ir", 2.18]], "Ir_at_the_top": {"height_A": 0.14, "neighbours_A": {"Ir": [2.61, 2.61, 2.63, 2.66, 2.67, 2.88, 2.94, 2.95, 3.22, 3.25]}, "next_atom_beyond_those_A": 3.35, "Voronoi_volume_A3": 17.9, "Bader_charge_e": 0.04}, "top_over_its_two_ends_eV": {"r²SCAN": [0.58, 0.58]}, "top_over_the_lowest_form_eV": {"r²SCAN": 0.58}}, {"hop": 2, "between_forms": ["B", "A"], "atoms_that_move_A": [["Ir", 2.42]], "Ir_at_the_top": {"height_A": 0.56, "neighbours_A": {"Ir": [2.46, 2.57, 2.58, 2.63, 2.67, 2.91, 3.03, 3.1, 3.14]}, "next_atom_beyond_those_A": 3.46, "Voronoi_volume_A3": 17.6, "Bader_charge_e": 0.02}, "top_over_its_two_ends_eV": {"r²SCAN": [0.64, 0.64]}, "top_over_the_lowest_form_eV": {"r²SCAN": 0.64}}, {"hop": 3, "between_forms": ["A", "F"], "atoms_that_move_A": [["Ir", 3.04]], "Ir_at_the_top": {"height_A": 0.65, "neighbours_A": {"Ir": [2.44, 2.54, 2.61, 2.7, 2.76, 2.76]}, "next_atom_beyond_those_A": 3.11, "Voronoi_volume_A3": 18.1, "Bader_charge_e": 0.02}, "top_over_its_two_ends_eV": {"r²SCAN": [0.95, 0.79]}, "top_over_the_lowest_form_eV": {"r²SCAN": 0.95}}, {"hop": 4, "between_forms": ["B", "F"], "atoms_that_move_A": [["Ir", 2.34]], "Ir_at_the_top": {"height_A": 0.27, "neighbours_A": {"Ir": [2.43, 2.55, 2.56, 2.77, 2.94, 3.0, 3.08]}, "next_atom_beyond_those_A": 3.24, "Voronoi_volume_A3": 18.9, "Bader_charge_e": 0.01}, "top_over_its_two_ends_eV": {"r²SCAN": [1.27, 1.11]}, "top_over_the_lowest_form_eV": {"r²SCAN": 1.27}}], "lowest_route_along_[-111]": {"hops_in_a_repeat": 4, "repeat_A": {"[-111]": 6.66, "[1-45]": 0.0}, "highest_hop": 2, "migration_barrier_eV": {"r²SCAN": 0.64, "PBEsol": 0.67, "RPBE": 0.6}}, "lowest_route_along_[1-45]": {"hops_in_a_repeat": 3, "repeat_A": {"[-111]": 2.22, "[1-45]": 4.15}, "highest_hop": 4, "migration_barrier_eV": {"r²SCAN": 1.27, "PBEsol": 1.35, "RPBE": 1.18}}}, {"defect": "the Ir interstitial", "searched": {"PET-MAD": {"starts": 95, "forms": 13, "paths": 280}, "r²SCAN": {"forms": 6, "paths": 3, "further_tops_looked_at": 9}}, "forms": [{"form": "A", "Ir_atom_farthest_off_a_site": {"height_A": 0.43, "neighbours_A": {"Ir": [2.42, 2.44, 2.46, 2.46, 2.5, 2.52, 2.57, 2.62, 2.63]}, "next_atom_beyond_those_A": 3.41, "Voronoi_volume_A3": 12.6, "from_the_nearest_Ir_site_A": 2.07, "Bader_charge_e": -0.04}, "host_atoms_well_off_their_sites": 1, "over_the_lowest_form_eV": {"r²SCAN": 0.0}}, {"form": "B", "Ir_atom_farthest_off_a_site": {"height_A": 0.26, "neighbours_A": {"Ir": [2.4, 2.49, 2.52, 2.53, 2.56, 2.6, 2.63, 2.63, 2.82]}, "next_atom_beyond_those_A": 3.39, "Voronoi_volume_A3": 14.0, "from_the_nearest_Ir_site_A": 1.88, "Bader_charge_e": -0.0}, "host_atoms_well_off_their_sites": 2, "over_the_lowest_form_eV": {"r²SCAN": 1.02}}, {"form": "C", "Ir_atom_farthest_off_a_site": {"height_A": 0.34, "neighbours_A": {"Ir": [2.41, 2.43, 2.51, 2.52, 2.58, 2.59, 2.6, 2.61, 2.73]}, "next_atom_beyond_those_A": 3.52, "Voronoi_volume_A3": 13.7, "from_the_nearest_Ir_site_A": 2.03, "Bader_charge_e": -0.0}, "host_atoms_well_off_their_sites": 3, "over_the_lowest_form_eV": {"r²SCAN": 1.35}}, {"form": "D", "Ir_atom_farthest_off_a_site": {"height_A": 0.32, "neighbours_A": {"Ir": [2.44, 2.44, 2.53, 2.53, 2.6, 2.6, 2.6, 2.63, 2.74, 2.89]}, "next_atom_beyond_those_A": 3.56, "Voronoi_volume_A3": 13.3, "from_the_nearest_Ir_site_A": 1.99, "Bader_charge_e": 0.02}, "host_atoms_well_off_their_sites": 4, "over_the_lowest_form_eV": {"r²SCAN": 1.42}}, {"form": "E", "Ir_atom_farthest_off_a_site": {"height_A": 0.31, "neighbours_A": {"Ir": [2.39, 2.47, 2.52, 2.54, 2.58, 2.64, 2.66, 2.68, 2.79, 2.8]}, "next_atom_beyond_those_A": 3.56, "Voronoi_volume_A3": 13.3, "from_the_nearest_Ir_site_A": 1.9, "Bader_charge_e": -0.03}, "host_atoms_well_off_their_sites": 5, "over_the_lowest_form_eV": {"r²SCAN": 1.55}}, {"form": "F", "Ir_atom_farthest_off_a_site": {"height_A": 0.42, "neighbours_A": {"Ir": [2.45, 2.45, 2.47, 2.48, 2.52, 2.6, 2.63, 2.63, 2.7]}, "next_atom_beyond_those_A": 3.49, "Voronoi_volume_A3": 13.4, "from_the_nearest_Ir_site_A": 2.02, "Bader_charge_e": -0.0}, "host_atoms_well_off_their_sites": 2, "over_the_lowest_form_eV": {"r²SCAN": 1.59}}], "formation_energy_eV": {"r²SCAN": 2.45, "PBEsol": 2.52, "RPBE": 2.2}, "main_hops": [{"hop": 1, "between_forms": ["A", "B"], "atoms_that_move_A": [["Ir", 1.6]], "Ir_at_the_top": {"height_A": 0.68, "neighbours_A": {"Ir": [2.42, 2.49, 2.49, 2.56, 2.6, 2.71, 2.76, 2.86]}, "next_atom_beyond_those_A": 3.16, "Voronoi_volume_A3": 15.4, "Bader_charge_e": 0.05}, "top_over_its_two_ends_eV": {"r²SCAN": [1.05, 0.03]}, "top_over_the_lowest_form_eV": {"r²SCAN": 1.05}}, {"hop": 2, "between_forms": ["A", "A"], "atoms_that_move_A": [["Ir", 2.29], ["Ir", 2.24]], "Ir_at_the_top": {"height_A": 0.07, "neighbours_A": {"Ir": [2.39, 2.43, 2.5, 2.58, 2.65, 2.65, 2.8, 2.93]}, "next_atom_beyond_those_A": 3.2, "Voronoi_volume_A3": 15.4, "Bader_charge_e": 0.04}, "top_over_its_two_ends_eV": {"r²SCAN": [1.32, 1.32]}, "top_over_the_lowest_form_eV": {"r²SCAN": 1.32}}, {"hop": 3, "between_forms": ["B", "A"], "atoms_that_move_A": [["Ir", 2.42], ["Ir", 2.25], ["Ir", 1.47]], "Ir_at_the_top": {"height_A": 0.03, "neighbours_A": {"Ir": [2.62, 2.68, 2.69, 2.75, 2.76, 2.77, 2.79, 2.83, 2.88, 3.02, 3.06]}, "next_atom_beyond_those_A": 3.63, "Voronoi_volume_A3": 16.7, "Bader_charge_e": 0.03}, "top_over_its_two_ends_eV": {"r²SCAN": [0.71, 1.72]}, "top_over_the_lowest_form_eV": {"r²SCAN": 1.72}}], "lowest_route_along_[-111]": {"hops_in_a_repeat": 2, "repeat_A": {"[-111]": 6.66, "[1-45]": 0.0}, "highest_hop": 2, "migration_barrier_eV": {"r²SCAN": 1.32, "PBEsol": 1.35, "RPBE": 1.21}}, "lowest_route_along_[1-45]": {"hops_in_a_repeat": 3, "repeat_A": {"[-111]": 2.22, "[1-45]": 4.15}, "highest_hop": 3, "migration_barrier_eV": {"r²SCAN": 1.72, "PBEsol": 1.76, "RPBE": 1.56}}}], "result": {"in the perfect crystal": {"carried_in_r²SCAN_by": "the Ir vacancy", "activation_energy_eV": {"r²SCAN": 4.33, "PBEsol": 4.71, "RPBE": 4.07}}, "along [-111]": {"carried_in_r²SCAN_by": "the Ir vacancy", "activation_energy_eV": {"r²SCAN": 2.1, "PBEsol": 2.22, "RPBE": 1.93}}, "along [1-45]": {"carried_in_r²SCAN_by": "the Ir vacancy", "activation_energy_eV": {"r²SCAN": 2.74, "PBEsol": 2.9, "RPBE": 2.51}}, "easiest_direction_less_the_perfect_crystal_eV": {"r²SCAN": -2.22, "PBEsol": -2.48, "RPBE": -2.14}, "agreement": "The methods agree on the sign. In r²SCAN, PBEsol and RPBE the activation energy is lower along the boundary. They span 0.34 eV, or 14% of the largest.", "log10_rates": {"about": "The common logarithm of (kT/h) exp(−E/kT), per second, with that activation energy as E. The prefactor is assumed, and entropies and correlation are left out, so it may be off by a few powers of ten.", "at_100_C": {"easiest direction": {"r²SCAN": -15.5, "PBEsol": -17.1, "RPBE": -13.2, "spread": 3.9}, "perfect crystal": {"r²SCAN": -45.6, "PBEsol": -50.7, "RPBE": -42.1, "spread": 8.6}}, "at_400_C": {"easiest direction": {"r²SCAN": -2.6, "PBEsol": -3.5, "RPBE": -1.3, "spread": 2.2}, "perfect crystal": {"r²SCAN": -19.3, "PBEsol": -22.1, "RPBE": -17.3, "spread": 4.8}}}}, "structures": {"of": "the Ir vacancy, at the boundary, relaxed in r²SCAN", "cell_A": [[8.8796, -4.1531, 0.0], [2.2199, 8.3061, 0.0], [0.0, 0.0, 25.2326]], "boundary_at_z_A": 12.62, "symbols": "Ir Ir Ir Ir Ir Ir Ir Ir Ir Ir Ir Ir Ir Ir Ir Ir Ir Ir Ir Ir Ir Ir Ir Ir Ir Ir Ir Ir Ir Ir Ir Ir Ir Ir Ir Ir Ir Ir Ir Ir Ir Ir Ir Ir Ir Ir Ir Ir Ir Ir Ir Ir Ir Ir Ir Ir Ir Ir Ir Ir Ir Ir Ir Ir Ir Ir Ir Ir Ir Ir Ir Ir Ir Ir Ir Ir Ir Ir Ir Ir Ir Ir Ir Ir Ir Ir Ir Ir Ir Ir Ir Ir Ir Ir Ir Ir Ir Ir Ir Ir Ir Ir Ir Ir Ir Ir Ir Ir Ir Ir Ir Ir Ir Ir Ir Ir Ir Ir Ir Ir Ir Ir Ir Ir Ir Ir Ir Ir Ir Ir Ir Ir Ir Ir Ir Ir Ir Ir Ir Ir Ir Ir Ir", "lowest_form_A": [[1.6, 5.79, 0.54], [1.78, 3.28, 0.89], [-0.57, 4.53, 1.4], [-0.59, 1.93, 1.96], [0.52, 6.08, 23.27], [2.76, 4.53, 23.83], [-1.55, 3.28, 24.35], [0.5, 1.64, 24.7], [8.26, 5.79, 0.54], [8.44, 3.28, 0.89], [6.08, 4.53, 1.4], [6.07, 1.93, 1.96], [7.18, 6.08, 23.27], [9.41, 4.53, 23.83], [5.11, 3.28, 24.35], [7.15, 1.64, 24.7], [6.04, 9.94, 0.54], [6.22, 7.43, 0.89], [3.86, 8.68, 1.4], [3.85, 6.08, 1.96], [4.96, 10.23, 23.27], [7.19, 8.68, 23.83], [2.89, 7.43, 24.35], [4.93, 5.79, 24.7], [1.67, 7.57, 2.48], [1.66, 4.89, 2.98], [1.66, 2.23, 3.47], [-0.55, 3.72, 4.0], [3.89, 5.21, 4.51], [1.67, 6.69, 5.05], [1.67, 4.01, 5.56], [-0.56, 5.5, 6.04], [-0.54, 2.85, 6.59], [3.88, 4.34, 7.08], [1.67, 5.82, 7.58], [1.68, 3.16, 8.13], [-0.55, 4.63, 8.63], [-0.53, 1.96, 9.16], [1.7, 7.59, 9.65], [1.67, 4.93, 10.14], [1.73, 2.3, 10.68], [-0.54, 3.81, 11.22], [1.85, 6.63, 12.07], [0.6, 2.5, 13.13], [0.48, 5.03, 13.5], [2.77, 3.65, 14.08], [2.8, 6.3, 14.53], [0.56, 0.7, 15.06], [0.55, 3.38, 15.58], [0.55, 6.05, 16.08], [2.76, 4.56, 16.61], [-1.68, 3.08, 17.1], [0.55, 1.61, 17.64], [0.54, 4.28, 18.16], [2.78, 2.8, 18.65], [2.76, 5.46, 19.19], [-1.67, 3.97, 19.67], [0.56, 2.5, 20.18], [0.55, 5.18, 20.72], [2.78, 3.69, 21.23], [2.76, 6.36, 21.76], [0.55, 0.72, 22.25], [0.56, 3.4, 22.75], [8.33, 7.57, 2.48], [8.32, 4.89, 2.98], [8.32, 2.23, 3.48], [6.11, 3.73, 4.01], [10.54, 5.21, 4.51], [8.33, 6.69, 5.05], [8.33, 4.01, 5.56], [6.1, 5.51, 6.05], [6.12, 2.85, 6.6], [10.55, 4.34, 7.07], [8.32, 5.82, 7.59], [8.33, 3.14, 8.12], [6.09, 4.62, 8.65], [6.12, 1.97, 9.18], [8.35, 7.62, 9.65], [8.33, 4.92, 10.14], [8.38, 2.27, 10.69], [6.1, 3.82, 11.23], [10.4, 4.98, 11.76], [8.4, 6.66, 12.08], [7.28, 2.5, 13.13], [7.1, 5.01, 13.5], [9.46, 3.72, 14.0], [9.46, 6.34, 14.56], [7.19, 0.7, 15.06], [7.21, 3.39, 15.58], [7.21, 6.05, 16.08], [9.43, 4.56, 16.58], [4.99, 3.09, 17.11], [7.2, 1.61, 17.64], [7.2, 4.29, 18.15], [9.44, 2.8, 18.64], [9.42, 5.46, 19.18], [5.0, 3.97, 19.67], [7.22, 2.5, 20.18], [7.21, 5.18, 20.72], [9.43, 3.7, 21.23], [9.42, 6.36, 21.75], [7.2, 0.72, 22.25], [7.22, 3.4, 22.75], [6.11, 11.72, 2.48], [6.1, 9.05, 2.98], [6.1, 6.38, 3.48], [3.89, 7.87, 4.01], [8.32, 9.36, 4.51], [6.11, 10.84, 5.05], [6.11, 8.18, 5.57], [3.88, 9.66, 6.04], [3.9, 7.01, 6.59], [8.34, 8.5, 7.09], [6.11, 9.98, 7.59], [6.11, 7.3, 8.13], [3.89, 8.79, 8.63], [3.9, 6.11, 9.16], [6.1, 11.81, 9.7], [6.1, 9.1, 10.16], [6.13, 6.4, 10.66], [3.91, 7.97, 11.19], [8.16, 9.16, 11.78], [6.18, 10.95, 12.1], [5.01, 6.57, 13.05], [4.87, 9.13, 13.44], [7.19, 7.87, 14.01], [7.25, 10.49, 14.55], [4.97, 4.86, 15.04], [4.98, 7.53, 15.55], [5.0, 10.2, 16.09], [7.2, 8.71, 16.6], [2.77, 7.23, 17.11], [4.98, 5.76, 17.64], [4.98, 8.44, 18.14], [7.22, 6.95, 18.64], [7.2, 9.61, 19.18], [2.77, 8.12, 19.67], [5.0, 6.65, 20.18], [4.99, 9.32, 20.71], [7.22, 7.85, 21.23], [7.2, 10.51, 21.75], [4.98, 4.88, 22.25], [5.0, 7.56, 22.75]], "top_of_the_easiest_route_A": [[1.6, 5.79, 0.54], [1.78, 3.28, 0.89], [-0.57, 4.53, 1.4], [-0.59, 1.93, 1.96], [0.52, 6.08, 23.27], [2.76, 4.53, 23.83], [-1.55, 3.28, 24.35], [0.5, 1.64, 24.7], [8.26, 5.79, 0.54], [8.44, 3.28, 0.89], [6.08, 4.53, 1.4], [6.07, 1.93, 1.96], [7.18, 6.08, 23.27], [9.41, 4.53, 23.83], [5.11, 3.28, 24.35], [7.15, 1.64, 24.7], [6.04, 9.94, 0.54], [6.22, 7.43, 0.89], [3.86, 8.68, 1.4], [3.85, 6.08, 1.96], [4.96, 10.23, 23.27], [7.19, 8.68, 23.83], [2.89, 7.43, 24.35], [4.93, 5.79, 24.7], [1.67, 7.57, 2.48], [1.66, 4.89, 2.98], [1.66, 2.22, 3.48], [-0.55, 3.71, 4.01], [3.89, 5.2, 4.51], [1.68, 6.68, 5.04], [1.68, 4.01, 5.55], [-0.55, 5.5, 6.04], [-0.54, 2.84, 6.58], [3.9, 4.34, 7.08], [1.67, 5.8, 7.58], [1.69, 3.13, 8.1], [-0.56, 4.62, 8.61], [-0.51, 1.96, 9.17], [1.71, 7.56, 9.69], [1.64, 4.88, 10.08], [1.74, 2.29, 10.66], [-0.54, 3.83, 11.19], [2.66, 5.92, 12.05], [0.55, 2.47, 13.06], [0.52, 5.15, 13.44], [2.74, 3.74, 13.98], [2.75, 6.34, 14.58], [0.55, 0.71, 15.04], [0.52, 3.4, 15.53], [0.54, 6.06, 16.08], [2.75, 4.57, 16.6], [-1.68, 3.1, 17.1], [0.54, 1.63, 17.62], [0.53, 4.29, 18.15], [2.76, 2.81, 18.64], [2.75, 5.47, 19.18], [-1.67, 3.98, 19.67], [0.55, 2.5, 20.17], [0.54, 5.18, 20.71], [2.77, 3.7, 21.22], [2.76, 6.36, 21.75], [0.54, 0.73, 22.25], [0.55, 3.41, 22.75], [8.33, 7.57, 2.48], [8.32, 4.89, 2.98], [8.32, 2.22, 3.48], [6.12, 3.72, 4.01], [10.55, 5.19, 4.53], [8.34, 6.68, 5.06], [8.34, 4.01, 5.56], [6.11, 5.5, 6.05], [6.13, 2.85, 6.6], [10.56, 4.32, 7.1], [8.34, 5.8, 7.6], [8.35, 3.13, 8.13], [6.12, 4.62, 8.66], [6.14, 1.95, 9.18], [8.37, 7.6, 9.65], [8.38, 4.89, 10.17], [8.38, 2.25, 10.71], [6.12, 3.81, 11.22], [10.33, 4.66, 11.94], [8.48, 6.63, 12.08], [7.27, 2.51, 13.13], [7.08, 5.04, 13.5], [9.42, 3.69, 14.03], [9.44, 6.35, 14.56], [7.19, 0.72, 15.05], [7.18, 3.4, 15.58], [7.2, 6.06, 16.08], [9.41, 4.57, 16.59], [4.97, 3.09, 17.1], [7.19, 1.62, 17.64], [7.19, 4.3, 18.15], [9.43, 2.81, 18.64], [9.41, 5.46, 19.18], [4.99, 3.98, 19.67], [7.21, 2.5, 20.18], [7.2, 5.18, 20.71], [9.43, 3.7, 21.22], [9.42, 6.36, 21.75], [7.2, 0.73, 22.25], [7.21, 3.41, 22.75], [6.11, 11.72, 2.48], [6.1, 9.04, 2.98], [6.1, 6.38, 3.48], [3.9, 7.86, 4.01], [8.33, 9.36, 4.52], [6.12, 10.84, 5.06], [6.12, 8.17, 5.58], [3.89, 9.65, 6.04], [3.9, 7.0, 6.6], [8.33, 8.48, 7.08], [6.13, 9.97, 7.6], [6.12, 7.28, 8.15], [3.9, 8.78, 8.64], [3.91, 6.1, 9.22], [6.14, 11.78, 9.67], [6.11, 9.09, 10.17], [6.18, 6.39, 10.68], [3.93, 8.0, 11.2], [8.15, 9.14, 11.79], [6.19, 10.95, 12.08], [4.99, 6.59, 13.07], [4.88, 9.16, 13.45], [7.21, 7.87, 14.0], [7.22, 10.51, 14.54], [4.96, 4.86, 15.06], [4.98, 7.55, 15.56], [4.98, 10.23, 16.06], [7.19, 8.73, 16.58], [2.76, 7.26, 17.12], [4.97, 5.77, 17.64], [4.97, 8.45, 18.13], [7.21, 6.96, 18.64], [7.19, 9.62, 19.18], [2.77, 8.14, 19.68], [4.99, 6.66, 20.18], [4.98, 9.33, 20.71], [7.21, 7.86, 21.23], [7.2, 10.52, 21.75], [4.98, 4.88, 22.25], [4.99, 7.56, 22.75]]}, "run_times": ["search for forms and paths on the learned potential PET-MAD, 2 runs (143 to 145 atoms): 998 to 2,246 s each on 16 vCPUs (AMD EPYC, Intel Xeon).", "r²SCAN relaxations of forms, paths and saddles in the DFT code, 23 runs (143 to 145 atoms): 256 to 4,339 s each on 16 vCPUs (AMD EPYC).", "search for forms and paths on the learned potential PET-MAD, 13 runs (107 to 145 atoms): 2 to 885 s each on 8 vCPUs (AMD EPYC, Intel Xeon).", "r²SCAN single point, with a search for lower electronic states, in the DFT code, 26 runs (107 to 145 atoms): 40 to 73 s each on one H200.", "PBEsol stresses of the perfect crystal, for its lattice, in the DFT code (1 atoms): 5 s on 16 vCPUs (AMD EPYC).", "PBEsol single point, with a search for lower electronic states, in the DFT code, 9 runs (143 to 145 atoms): 20 to 33 s each on one H200.", "RPBE stresses of the perfect crystal, for its lattice, in the DFT code (1 atoms): 5 s on 16 vCPUs (AMD EPYC).", "RPBE single point, with a search for lower electronic states, in the DFT code, 9 runs (143 to 145 atoms): 21 to 33 s each on one H200.", "r²SCAN relaxations of forms, paths and saddles in the DFT code, 5 runs (107 to 109 atoms): 592 to 1,720 s each on 8 vCPUs (AMD EPYC).", "PBEsol single point, with a search for lower electronic states, in the DFT code, 5 runs (107 to 109 atoms): 218 to 242 s each on 8 vCPUs (AMD EPYC, Intel Xeon).", "RPBE single point, with a search for lower electronic states, in the DFT code, 5 runs (107 to 109 atoms): 185 to 425 s each on 8 vCPUs (AMD EPYC).", "r²SCAN single point, with a search for lower electronic states, in the DFT code (109 atoms): 43 s on one H100."]}